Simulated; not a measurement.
{"series": "Diffusion of the Al vacancy along interfaces of CuAl2 (θ phase)", "what_changes": "the liner or cap", "about": "These values are gathered from the members' own records, and the series may have further members that aren't given here. A pair of members is compared in the methods that have both. The methods disagree on it if two put it in opposite orders, each by more than any stated margin, and it's otherwise too close to tell if one is within that margin. Signs are counted likewise. A percentage is null where the mean size is within the margin. Agreement between methods doesn't show that they're right.", "quantities": [{"quantity": "migration barrier in the easiest direction, in eV", "methods_and_checks": [{"for": ["coincidence interface of Al-terminated θ-CuAl2(001) with N-terminated WC-type TaN(0001)", "coincidence interface of Al-terminated θ-CuAl2(001) with Ta-terminated WC-type TaN(0001)", "coincidence interface of Al-terminated θ-CuAl2(001) with Ti(0001)", "coincidence interface of Al-terminated θ-CuAl2(001) with TiN(001)"], "about": "r²SCAN forms and saddles in the DFT code, from a learned potential's search, with the other methods as single points on those structures, scaled to their own lattices. They're at 0 K, with one defect in a small periodic cell. Each migration barrier counts from the lowest state in its own cell, so an interface that binds the mover can have a higher one than the crystal and still carry more. A migration barrier leaves out the cost of forming the defect. Antisites weren't sought beside a guest, while one of the host's own defects stands for any small group that was found with that atom less or more. Guests weren't tried inside the liner or cap. This sort missed its lab check, of activation energies along wires' interfaces. Differences between liners or caps were off by 0.39 eV, or 128% of their measured size. Real liners and caps are often amorphous, and ours are crystals."}, {"for": ["coincidence interface of Al-terminated θ-CuAl2(001) with hcp Co(0001)"], "about": "Each migration barrier counts from the lowest state in its own cell, so an interface that binds the mover can have a higher one than the crystal and still carry more. A migration barrier leaves out the cost of forming the defect. Antisites weren't sought beside a guest, while one of the host's own defects stands for any small group that was found with that atom less or more. Guests weren't tried inside the liner or cap. This sort missed its lab check, of activation energies along wires' interfaces. Differences between liners or caps were off by 0.39 eV, or 128% of their measured size. Real liners and caps are often amorphous, and ours are crystals."}, {"for": ["coincidence interface of Al-terminated θ-CuAl2(001) with two sheets of graphene"], "about": "r²SCAN+rVV10 forms and saddles in the DFT code, from a learned potential's search, with the other methods as single points on those structures, scaled to their own lattices. They're at 0 K, with one defect in a small periodic cell. Each migration barrier counts from the lowest state in its own cell, so an interface that binds the mover can have a higher one than the crystal and still carry more. A migration barrier leaves out the cost of forming the defect. Antisites weren't sought beside a guest, while one of the host's own defects stands for any small group that was found with that atom less or more. Guests weren't tried inside the liner or cap. This sort missed its lab check, of activation energies along wires' interfaces. Differences between liners or caps were off by 0.39 eV, or 128% of their measured size. Real liners and caps are often amorphous, and ours are crystals."}], "members": [{"member": "coincidence interface of Al-terminated θ-CuAl2(001) with N-terminated WC-type TaN(0001)", "note": "At the interface its lowest form is Al on Cu, Cu on Al and an empty site of Al, which in r²SCAN is 0.05 eV under the lowest listed one with no antisite. The clean interface already has Cu on or near sites of the crystal's Al (2.6 to 3.2 Å from the plane) and Al on a site of the crystal's Cu (3.6 Å from the plane). Sites here are named by their atoms in the clean cell. So a guest or vacancy in such an atom's place is really on the other sublattice, and its binding includes that antisite's removal, while the other element in its place restores the crystal's order.", "r²SCAN": 1.49, "PBEsol": 1.25, "RPBE": 1.28}, {"member": "coincidence interface of Al-terminated θ-CuAl2(001) with Ta-terminated WC-type TaN(0001)", "note": "At the interface its lowest form is Cu on Al and an empty site of Cu, which in r²SCAN is 0.20 eV under the lowest listed one with no antisite. Unlike atoms of the wire have changed places beside the clean interface, so some may lie on the other element's sites. Sites here are named by their atoms in the clean cell. So a guest or vacancy in such an atom's place is really on the other sublattice, and its binding includes that antisite's removal, while the other element in its place restores the crystal's order.", "r²SCAN": 1.07, "PBEsol": 1.03, "RPBE": 0.87}, {"member": "coincidence interface of Al-terminated θ-CuAl2(001) with Ti(0001)", "note": "At the interface its lowest form is Cu on Al and an empty site of Cu, which in r²SCAN is 0.35 eV under the lowest listed one with no antisite. For the Al vacancy, at the interface: the host can rebuild around it into a structure that is 0.22 eV lower in r²SCAN, at the relaxations' settings. That was set aside, so its forms here are only metastable, and a route through rebuilt ones might have a lower top. For the Al vacancy, at the interface: in r²SCAN, the cell without the defect is magnetic, which may be an artefact. For the Al vacancy, at the interface: the final single point at its lowest form is magnetic, which lowers it by 0.10 eV in r²SCAN, and it wasn't relaxed in that state. For the Al vacancy, at the interface: the final single point at its highest point along [010] is magnetic, which lowers it by 0.12 eV in r²SCAN, and it wasn't relaxed in that state.", "r²SCAN": 1.04, "PBEsol": 1.2, "RPBE": 0.96}, {"member": "coincidence interface of Al-terminated θ-CuAl2(001) with TiN(001)", "r²SCAN": 0.54, "PBEsol": 0.54, "RPBE": 0.46}, {"member": "coincidence interface of Al-terminated θ-CuAl2(001) with hcp Co(0001)"}, {"member": "coincidence interface of Al-terminated θ-CuAl2(001) with two sheets of graphene", "note": "For the Al vacancy, at the interface: in RPBE+D4, the program warns that its dispersion energy in the cell without the defect may not compare with other structures'. For the Al vacancy, at the interface: in RPBE+D4, the program warns that its dispersion energy at its lowest form may not compare with other structures'. For the Al vacancy, at the interface: in RPBE+D4, the program warns that its dispersion energy at its highest point along [010] may not compare with other structures'.", "r²SCAN+rVV10": 0.74, "rev-vdW-DF2": 0.61, "RPBE+D4": 0.75}]}, {"quantity": "segregation energy of the lowest state, in eV (negative where it's bound)", "methods_and_checks": [{"for": ["coincidence interface of Al-terminated θ-CuAl2(001) with N-terminated WC-type TaN(0001)", "coincidence interface of Al-terminated θ-CuAl2(001) with Ta-terminated WC-type TaN(0001)", "coincidence interface of Al-terminated θ-CuAl2(001) with Ti(0001)", "coincidence interface of Al-terminated θ-CuAl2(001) with TiN(001)"], "about": "r²SCAN forms and saddles in the DFT code, from a learned potential's search, with the other methods as single points on those structures, scaled to their own lattices. They're at 0 K, with one defect in a small periodic cell. Each migration barrier counts from the lowest state in its own cell, so an interface that binds the mover can have a higher one than the crystal and still carry more. A migration barrier leaves out the cost of forming the defect. Antisites weren't sought beside a guest, while one of the host's own defects stands for any small group that was found with that atom less or more. Guests weren't tried inside the liner or cap. This sort missed its lab check, of activation energies along wires' interfaces. Differences between liners or caps were off by 0.39 eV, or 128% of their measured size. Real liners and caps are often amorphous, and ours are crystals. "}, {"for": ["coincidence interface of Al-terminated θ-CuAl2(001) with hcp Co(0001)"], "about": "Each migration barrier counts from the lowest state in its own cell, so an interface that binds the mover can have a higher one than the crystal and still carry more. A migration barrier leaves out the cost of forming the defect. Antisites weren't sought beside a guest, while one of the host's own defects stands for any small group that was found with that atom less or more. Guests weren't tried inside the liner or cap. This sort missed its lab check, of activation energies along wires' interfaces. Differences between liners or caps were off by 0.39 eV, or 128% of their measured size. Real liners and caps are often amorphous, and ours are crystals. "}, {"for": ["coincidence interface of Al-terminated θ-CuAl2(001) with two sheets of graphene"], "about": "r²SCAN+rVV10 forms and saddles in the DFT code, from a learned potential's search, with the other methods as single points on those structures, scaled to their own lattices. They're at 0 K, with one defect in a small periodic cell. Each migration barrier counts from the lowest state in its own cell, so an interface that binds the mover can have a higher one than the crystal and still carry more. A migration barrier leaves out the cost of forming the defect. Antisites weren't sought beside a guest, while one of the host's own defects stands for any small group that was found with that atom less or more. Guests weren't tried inside the liner or cap. This sort missed its lab check, of activation energies along wires' interfaces. Differences between liners or caps were off by 0.39 eV, or 128% of their measured size. Real liners and caps are often amorphous, and ours are crystals. "}], "members": [{"member": "coincidence interface of Al-terminated θ-CuAl2(001) with N-terminated WC-type TaN(0001)", "note": "At the interface its lowest form is Al on Cu, Cu on Al and an empty site of Al, which in r²SCAN is 0.05 eV under the lowest listed one with no antisite. The clean interface already has Cu on or near sites of the crystal's Al (2.6 to 3.2 Å from the plane) and Al on a site of the crystal's Cu (3.6 Å from the plane). Sites here are named by their atoms in the clean cell. So a guest or vacancy in such an atom's place is really on the other sublattice, and its binding includes that antisite's removal, while the other element in its place restores the crystal's order.", "r²SCAN": -1.04, "PBEsol": -0.92, "RPBE": -1.11}, {"member": "coincidence interface of Al-terminated θ-CuAl2(001) with Ta-terminated WC-type TaN(0001)", "note": "At the interface its lowest form is Cu on Al and an empty site of Cu, which in r²SCAN is 0.20 eV under the lowest listed one with no antisite. Unlike atoms of the wire have changed places beside the clean interface, so some may lie on the other element's sites. Sites here are named by their atoms in the clean cell. So a guest or vacancy in such an atom's place is really on the other sublattice, and its binding includes that antisite's removal, while the other element in its place restores the crystal's order.", "r²SCAN": -0.96, "PBEsol": -0.92, "RPBE": -0.79}, {"member": "coincidence interface of Al-terminated θ-CuAl2(001) with Ti(0001)", "note": "At the interface its lowest form is Cu on Al and an empty site of Cu, which in r²SCAN is 0.35 eV under the lowest listed one with no antisite. For the Al vacancy, at the interface: the host can rebuild around it into a structure that is 0.22 eV lower in r²SCAN, at the relaxations' settings. That was set aside, so its forms here are only metastable, and a route through rebuilt ones might have a lower top. For the Al vacancy, at the interface: in r²SCAN, the cell without the defect is magnetic, which may be an artefact. For the Al vacancy, at the interface: the final single point at its lowest form is magnetic, which lowers it by 0.10 eV in r²SCAN, and it wasn't relaxed in that state. For the Al vacancy, at the interface: the final single point at its highest point along [010] is magnetic, which lowers it by 0.12 eV in r²SCAN, and it wasn't relaxed in that state.", "r²SCAN": -0.57, "PBEsol": -0.49, "RPBE": -0.52}, {"member": "coincidence interface of Al-terminated θ-CuAl2(001) with TiN(001)", "r²SCAN": -0.39, "PBEsol": -0.29, "RPBE": -0.41}, {"member": "coincidence interface of Al-terminated θ-CuAl2(001) with hcp Co(0001)"}, {"member": "coincidence interface of Al-terminated θ-CuAl2(001) with two sheets of graphene", "note": "For the Al vacancy, at the interface: in RPBE+D4, the program warns that its dispersion energy in the cell without the defect may not compare with other structures'. For the Al vacancy, at the interface: in RPBE+D4, the program warns that its dispersion energy at its lowest form may not compare with other structures'. For the Al vacancy, at the interface: in RPBE+D4, the program warns that its dispersion energy at its highest point along [010] may not compare with other structures'.", "r²SCAN+rVV10": -0.46, "rev-vdW-DF2": -0.47, "RPBE+D4": -0.85}]}, {"quantity": "migration barrier in the easiest direction less the perfect crystal's, in eV", "methods_and_checks": [{"for": ["coincidence interface of Al-terminated θ-CuAl2(001) with N-terminated WC-type TaN(0001)", "coincidence interface of Al-terminated θ-CuAl2(001) with Ta-terminated WC-type TaN(0001)", "coincidence interface of Al-terminated θ-CuAl2(001) with Ti(0001)", "coincidence interface of Al-terminated θ-CuAl2(001) with TiN(001)"], "about": "r²SCAN forms and saddles in the DFT code, from a learned potential's search, with the other methods as single points on those structures, scaled to their own lattices. They're at 0 K, with one defect in a small periodic cell. Each migration barrier counts from the lowest state in its own cell, so an interface that binds the mover can have a higher one than the crystal and still carry more. A migration barrier leaves out the cost of forming the defect. Antisites weren't sought beside a guest, while one of the host's own defects stands for any small group that was found with that atom less or more. Guests weren't tried inside the liner or cap. This sort missed its lab check, of activation energies along wires' interfaces. Differences between liners or caps were off by 0.39 eV, or 128% of their measured size. Real liners and caps are often amorphous, and ours are crystals."}, {"for": ["coincidence interface of Al-terminated θ-CuAl2(001) with hcp Co(0001)"], "about": "Each migration barrier counts from the lowest state in its own cell, so an interface that binds the mover can have a higher one than the crystal and still carry more. A migration barrier leaves out the cost of forming the defect. Antisites weren't sought beside a guest, while one of the host's own defects stands for any small group that was found with that atom less or more. Guests weren't tried inside the liner or cap. This sort missed its lab check, of activation energies along wires' interfaces. Differences between liners or caps were off by 0.39 eV, or 128% of their measured size. Real liners and caps are often amorphous, and ours are crystals."}, {"for": ["coincidence interface of Al-terminated θ-CuAl2(001) with two sheets of graphene"], "about": "r²SCAN+rVV10 forms and saddles in the DFT code, from a learned potential's search, with the other methods as single points on those structures, scaled to their own lattices. They're at 0 K, with one defect in a small periodic cell. Each migration barrier counts from the lowest state in its own cell, so an interface that binds the mover can have a higher one than the crystal and still carry more. A migration barrier leaves out the cost of forming the defect. Antisites weren't sought beside a guest, while one of the host's own defects stands for any small group that was found with that atom less or more. Guests weren't tried inside the liner or cap. This sort missed its lab check, of activation energies along wires' interfaces. Differences between liners or caps were off by 0.39 eV, or 128% of their measured size. Real liners and caps are often amorphous, and ours are crystals."}], "members": [{"member": "coincidence interface of Al-terminated θ-CuAl2(001) with N-terminated WC-type TaN(0001)", "note": "At the interface its lowest form is Al on Cu, Cu on Al and an empty site of Al, which in r²SCAN is 0.05 eV under the lowest listed one with no antisite. The clean interface already has Cu on or near sites of the crystal's Al (2.6 to 3.2 Å from the plane) and Al on a site of the crystal's Cu (3.6 Å from the plane). Sites here are named by their atoms in the clean cell. So a guest or vacancy in such an atom's place is really on the other sublattice, and its binding includes that antisite's removal, while the other element in its place restores the crystal's order.", "r²SCAN": 0.94, "PBEsol": 0.73, "RPBE": 0.77}, {"member": "coincidence interface of Al-terminated θ-CuAl2(001) with Ta-terminated WC-type TaN(0001)", "note": "At the interface its lowest form is Cu on Al and an empty site of Cu, which in r²SCAN is 0.20 eV under the lowest listed one with no antisite. Unlike atoms of the wire have changed places beside the clean interface, so some may lie on the other element's sites. Sites here are named by their atoms in the clean cell. So a guest or vacancy in such an atom's place is really on the other sublattice, and its binding includes that antisite's removal, while the other element in its place restores the crystal's order.", "r²SCAN": 0.52, "PBEsol": 0.51, "RPBE": 0.35}, {"member": "coincidence interface of Al-terminated θ-CuAl2(001) with Ti(0001)", "note": "At the interface its lowest form is Cu on Al and an empty site of Cu, which in r²SCAN is 0.35 eV under the lowest listed one with no antisite. For the Al vacancy, at the interface: the host can rebuild around it into a structure that is 0.22 eV lower in r²SCAN, at the relaxations' settings. That was set aside, so its forms here are only metastable, and a route through rebuilt ones might have a lower top. For the Al vacancy, at the interface: in r²SCAN, the cell without the defect is magnetic, which may be an artefact. For the Al vacancy, at the interface: the final single point at its lowest form is magnetic, which lowers it by 0.10 eV in r²SCAN, and it wasn't relaxed in that state. For the Al vacancy, at the interface: the final single point at its highest point along [010] is magnetic, which lowers it by 0.12 eV in r²SCAN, and it wasn't relaxed in that state.", "r²SCAN": 0.49, "PBEsol": 0.67, "RPBE": 0.45}, {"member": "coincidence interface of Al-terminated θ-CuAl2(001) with TiN(001)", "r²SCAN": -0.02, "PBEsol": 0.01, "RPBE": -0.05}, {"member": "coincidence interface of Al-terminated θ-CuAl2(001) with hcp Co(0001)"}, {"member": "coincidence interface of Al-terminated θ-CuAl2(001) with two sheets of graphene", "note": "For the Al vacancy, at the interface: in RPBE+D4, the program warns that its dispersion energy in the cell without the defect may not compare with other structures'. For the Al vacancy, at the interface: in RPBE+D4, the program warns that its dispersion energy at its lowest form may not compare with other structures'. For the Al vacancy, at the interface: in RPBE+D4, the program warns that its dispersion energy at its highest point along [010] may not compare with other structures'.", "r²SCAN+rVV10": 0.17, "rev-vdW-DF2": 0.15, "RPBE+D4": 0.13}]}, {"quantity": "activation energy of that mover's dilute flux in the easiest direction less the perfect crystal's, in eV (with the segregation energy counted)", "methods_and_checks": [{"for": ["coincidence interface of Al-terminated θ-CuAl2(001) with N-terminated WC-type TaN(0001)", "coincidence interface of Al-terminated θ-CuAl2(001) with Ta-terminated WC-type TaN(0001)", "coincidence interface of Al-terminated θ-CuAl2(001) with Ti(0001)", "coincidence interface of Al-terminated θ-CuAl2(001) with TiN(001)"], "about": "r²SCAN forms and saddles in the DFT code, from a learned potential's search, with the other methods as single points on those structures, scaled to their own lattices. They're at 0 K, with one defect in a small periodic cell. Each migration barrier counts from the lowest state in its own cell, so an interface that binds the mover can have a higher one than the crystal and still carry more. A migration barrier leaves out the cost of forming the defect. Antisites weren't sought beside a guest, while one of the host's own defects stands for any small group that was found with that atom less or more. Guests weren't tried inside the liner or cap. This sort missed its lab check, of activation energies along wires' interfaces. Differences between liners or caps were off by 0.39 eV, or 128% of their measured size. Real liners and caps are often amorphous, and ours are crystals. "}, {"for": ["coincidence interface of Al-terminated θ-CuAl2(001) with hcp Co(0001)"], "about": "Each migration barrier counts from the lowest state in its own cell, so an interface that binds the mover can have a higher one than the crystal and still carry more. A migration barrier leaves out the cost of forming the defect. Antisites weren't sought beside a guest, while one of the host's own defects stands for any small group that was found with that atom less or more. Guests weren't tried inside the liner or cap. This sort missed its lab check, of activation energies along wires' interfaces. Differences between liners or caps were off by 0.39 eV, or 128% of their measured size. Real liners and caps are often amorphous, and ours are crystals. "}, {"for": ["coincidence interface of Al-terminated θ-CuAl2(001) with two sheets of graphene"], "about": "r²SCAN+rVV10 forms and saddles in the DFT code, from a learned potential's search, with the other methods as single points on those structures, scaled to their own lattices. They're at 0 K, with one defect in a small periodic cell. Each migration barrier counts from the lowest state in its own cell, so an interface that binds the mover can have a higher one than the crystal and still carry more. A migration barrier leaves out the cost of forming the defect. Antisites weren't sought beside a guest, while one of the host's own defects stands for any small group that was found with that atom less or more. Guests weren't tried inside the liner or cap. This sort missed its lab check, of activation energies along wires' interfaces. Differences between liners or caps were off by 0.39 eV, or 128% of their measured size. Real liners and caps are often amorphous, and ours are crystals. "}], "members": [{"member": "coincidence interface of Al-terminated θ-CuAl2(001) with N-terminated WC-type TaN(0001)", "note": "At the interface its lowest form is Al on Cu, Cu on Al and an empty site of Al, which in r²SCAN is 0.05 eV under the lowest listed one with no antisite. The clean interface already has Cu on or near sites of the crystal's Al (2.6 to 3.2 Å from the plane) and Al on a site of the crystal's Cu (3.6 Å from the plane). Sites here are named by their atoms in the clean cell. So a guest or vacancy in such an atom's place is really on the other sublattice, and its binding includes that antisite's removal, while the other element in its place restores the crystal's order.", "r²SCAN": -0.1, "PBEsol": -0.19, "RPBE": -0.34}, {"member": "coincidence interface of Al-terminated θ-CuAl2(001) with Ta-terminated WC-type TaN(0001)", "note": "At the interface its lowest form is Cu on Al and an empty site of Cu, which in r²SCAN is 0.20 eV under the lowest listed one with no antisite. Unlike atoms of the wire have changed places beside the clean interface, so some may lie on the other element's sites. Sites here are named by their atoms in the clean cell. So a guest or vacancy in such an atom's place is really on the other sublattice, and its binding includes that antisite's removal, while the other element in its place restores the crystal's order.", "r²SCAN": -0.44, "PBEsol": -0.41, "RPBE": -0.44}, {"member": "coincidence interface of Al-terminated θ-CuAl2(001) with Ti(0001)", "note": "At the interface its lowest form is Cu on Al and an empty site of Cu, which in r²SCAN is 0.35 eV under the lowest listed one with no antisite. For the Al vacancy, at the interface: the host can rebuild around it into a structure that is 0.22 eV lower in r²SCAN, at the relaxations' settings. That was set aside, so its forms here are only metastable, and a route through rebuilt ones might have a lower top. For the Al vacancy, at the interface: in r²SCAN, the cell without the defect is magnetic, which may be an artefact. For the Al vacancy, at the interface: the final single point at its lowest form is magnetic, which lowers it by 0.10 eV in r²SCAN, and it wasn't relaxed in that state. For the Al vacancy, at the interface: the final single point at its highest point along [010] is magnetic, which lowers it by 0.12 eV in r²SCAN, and it wasn't relaxed in that state.", "r²SCAN": -0.08, "PBEsol": 0.19, "RPBE": -0.07}, {"member": "coincidence interface of Al-terminated θ-CuAl2(001) with TiN(001)", "r²SCAN": -0.41, "PBEsol": -0.28, "RPBE": -0.47}, {"member": "coincidence interface of Al-terminated θ-CuAl2(001) with hcp Co(0001)"}, {"member": "coincidence interface of Al-terminated θ-CuAl2(001) with two sheets of graphene", "note": "For the Al vacancy, at the interface: in RPBE+D4, the program warns that its dispersion energy in the cell without the defect may not compare with other structures'. For the Al vacancy, at the interface: in RPBE+D4, the program warns that its dispersion energy at its lowest form may not compare with other structures'. For the Al vacancy, at the interface: in RPBE+D4, the program warns that its dispersion energy at its highest point along [010] may not compare with other structures'.", "r²SCAN+rVV10": -0.29, "rev-vdW-DF2": -0.32, "RPBE+D4": -0.72}]}]}